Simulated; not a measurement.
{"material": "P-6m2 TaN(10-10) on C2/c SrAl₄O₇(100)", "family": "metals on semiconductors and insulators", "design": {"substrate": "SrAl4O7", "film": "TaN P-6m2", "fit": 1}, "method": "One abrupt interface between two stoichiometric slabs in vacuum, at 0 K, with the film strained to the substrate. Indices are on the axes of each space group's standard setting. Each crystal was relaxed beforehand in r²SCAN+rVV10 in VASP. The learned potential PET-MAD ranked its faces and endings, and with D3 chose the arrangement, and but for magnetic metals and some other magnets set the film's thinning and inner displacements and each slab's far face, which DFT holds as they are. r²SCAN+rVV10 in our DFT code (PAW, 480 eV, dipole correction) relaxed up to 6 Å on each side of the interface, and the same atoms of each slab alone, for up to three pairs of endings. The values are those of the pair with the highest work of separation less the cost of its two cuts, which is the potential's less what the bare slabs gain in DFT. Band edges are those of the unstrained bulk crystals in HSE06, plus any spin–orbit shift from r²SCAN in VASP, lined up by the atoms' potentials in each slab's middle, and followed to the interface along any field there.", "check_against_measurements": {"summary": "The barriers were compared with published measurements on 249 pairs, whatever face was measured and with a pair's two barriers related by its measured gap, and were 0.45 eV off for electrons and 0.53 for holes (root mean square), with the largest misses on wide gaps. Their differences between two substrates under one metal beat predicting none, though for electrons only narrowly without the gaps of over 5 eV, but those between two metals on one substrate didn't: they were 0.44 eV off against 0.38, though 70% of those measured at 0.2 eV or more had the right sign. The works were compared with those of 62 pairs, mostly from liquid drops on ceramics or glass and then raised by 28% (the median by which the solid metals' calculated surface energies exceed their liquids' measured surface tensions), and were 0.76 J/m² too high on average, most of all on nitrides, SiC and diamond, and their differences were worse than predicting none (1.04 against 0.54 J/m²). The dipole is unchecked. Where two metals' barriers were calculated to differ by 0.65 eV or more, the measured difference was typically a third of that, so a ranking of metals is the calculation's, and may not hold in real contacts. The 25 electron barriers that were calculated at 0.6 eV or less, with 1.5 eV or more for holes, were 0.5 eV too low on average. About a fifth of the library was added after this comparison: most of its magnets, ordered alloys and semimetals, every crystal of over 24 atoms, and those with Pr, Nd or a noble gas. Eleven electron barriers with those metals, seven of them Cr's, were then 0.77 eV off, or 0.43 without Cr on BN, which was 2.2 eV too low. Three more were stopped unfinished.", "properties": {"electron barrier": {"bar": "missed, with an error in a change of substrate of 0.63 eV, against a bar of 0.40 and 1.31 for predicting no change", "least_change_taken_as_resolved": "0.65 eV"}, "hole barrier": {"bar": "missed, with an error in a change of substrate of 0.80 eV, against a bar of 0.40 and 1.71 for predicting no change", "least_change_taken_as_resolved": "0.8 eV"}}, "failed": {"a barrier's change between two metals on one substrate": "an error of 0.44 eV, against a bar of 0.40 and 0.38 for predicting no change", "work of separation": "an error in a change of 1.04 J/m², against a bar of 0.45 and 0.54 for predicting no change"}}, "known_limit": "Against measurements of liquid metals on crystals with a gap, this method's works of separation did worse than predicting no change. They are those of ideal, clean faces, and can be many times the measured ones, above all on diamond, SiC and nitrides.", "warnings": ["Nothing tests how far the two crystals would react in time, or whether this interface could be grown. Other faces, endings or oxygen contents can give very different values."], "caution": "Some of these results are doubtful; see the notes after them.", "substrate": {"formula": "SrAl4O7", "space_group": "C2/c", "lattice_lengths_A": [13.008, 9.011, 5.534], "face": "(100)", "cells_in_the_ending": 1, "outer_planes_before_relaxing": "SrO, Al₂O₄ at 1.5 Å, Al₂O₂ at 2.2 Å (the cut goes through a plane of Sr₂O₂, and leaves it partly filled, with SrO)", "on_the_relaxed_bare_face": "each element's outermost atom lies at a depth of 0.0 Å for O, 0.3 Å for Sr and 1.1 Å for Al", "hse06_gap_eV": 5.59, "r2scan_rvv10_gap_without_spin_orbit_coupling_eV": 4.42, "spin_orbit_coupling_included": true, "bare_ionisation_energy_eV": 6.32, "bare_electron_affinity_eV": 0.73}, "film": {"formula": "TaN", "space_group": "P-6m2", "lattice_lengths_A": [2.931, 2.931, 2.881], "face": "(10-10)", "cells_in_the_ending": 1, "outer_planes_before_relaxing": "N, Ta at 0.8 Å, N at 2.5 Å", "on_the_relaxed_bare_face": "each element's outermost atom lies at a depth of 0.0 Å for N and 0.6 Å for Ta", "note": "The lattice lengths are the unstrained crystal's, and the bare levels the strained film's.", "bare_work_function_eV": 5.4}, "fit": "6 cells of TaN(10-10) on 1 of SrAl₄O₇(100), with [0001] along [001], in 49.9 Å² and 132 atoms; the film is strained by +2.5% and −4.0% in the plane and +0.2% along its normal", "values": {"electron_barrier_eV": 0.35, "hole_barrier_eV": 5.24, "work_of_separation_J_per_m2": 0.77, "shortest_distance_across_A": 1.93, "interface_dipole_eV": 4.33}, "standard_errors": {"electron_barrier_eV": 0.2, "hole_barrier_eV": 0.2, "interface_dipole_eV": 0.2}, "definitions": {"electron_barrier_eV": "The substrate's conduction edge less the Fermi level.", "hole_barrier_eV": "The Fermi level less the substrate's valence edge.", "work_of_separation_J_per_m2": "The energy to part the interface into two relaxed slabs, with the film still strained.", "shortest_distance_across_A": "The shortest distance between an atom of the substrate and one of the film.", "interface_dipole_eV": "How far joining raises the film's levels against the substrate's, from where a common vacuum level puts them.", "standard_errors": "Rough allowances for tied endings, a field in a slab, charge in r²SCAN's bands or a semimetal's gap on the k-mesh. They aren't statistical, and leave out the method's own error."}, "search": ["the learned potential PET-MAD, with D3's dispersion, relaxed 32 placings, and has a work of separation of 1.04 J/m² for this one", "SrAl₄O₇ ends, before relaxing and in one cell of its face, in SrO, Al₂O₄ at 1.5 Å, Al₂O₂ at 2.2 Å (the cut goes through a plane of Sr₂O₂, and leaves it partly filled, with SrO)", "TaN ends, before relaxing and in one cell of its face, in N, Ta at 0.8 Å, N at 2.5 Å"], "other_endings": [], "bonding": "shortest distance across 1.93 Å (Ta–O, the film's atom first); contacts within 1.17 times their covalent radii and 0.7 Å of both atoms' shortest: Ta–O 2.0 per nm² at 1.93 Å, N–Sr 4.0 per nm² at 3.02–3.07 Å, Ta–Sr 2.0 per nm² at 3.16 Å", "structure": {"cell_A": [[5.534, 0.0, 0.0], [0.0, 9.011, 0.0], [0.0, 0.0, 44.8]], "symbols": "Sr O O O Al Al O O Al Al O O O O Al Al O O Al Al O O Sr Sr O O O O Al Al O O Al Al O O O O Al Al O O Al Al O O Sr Sr O O O O Al Al O O Al Al O O O O Al Al O O Al Al O O Sr O Ta N Ta N Ta N Ta N Ta N Ta N Ta N Ta N Ta N Ta N Ta N Ta N Ta N Ta N Ta N Ta N Ta N Ta N Ta N Ta N Ta N Ta N Ta N Ta N Ta N Ta N Ta N Ta N Ta N Ta N", "substrate_atoms": 72, "positions_from_the_learned_potential_A": [[4.38, 6.59, 6.89], [3.36, 8.81, 6.6], [0.37, 4.99, 7.73], [3.28, 4.5, 7.56], [2.05, 8.6, 7.86], [4.4, 0.75, 7.7], [2.35, 6.95, 8.21], [5.16, 2.24, 7.57], [1.94, 5.26, 8.35], [4.73, 3.77, 8.18], [0.23, 8.62, 8.32], [2.95, 0.81, 8.78], [1.82, 4.8, 10.06], [4.58, 3.91, 10.02], [0.21, 8.2, 10.2], [2.98, 0.79, 10.51], [5.22, 6.61, 10.68], [2.55, 2.28, 11.22], [0.23, 4.98, 10.87], [3.04, 3.9, 10.95], [1.74, 8.63, 10.92], [4.57, 0.25, 10.95], [0.55, 1.71, 12.44], [3.32, 7.3, 12.44], [0.55, 4.28, 12.44], [3.32, 4.73, 12.44], [2.1, 0.35, 13.93], [4.87, 8.66, 13.93], [3.67, 3.97, 13.96], [0.91, 5.04, 13.96], [4.22, 2.34, 14.01], [1.45, 6.68, 14.01], [3.67, 0.78, 14.55], [0.91, 8.23, 14.55], [2.08, 4.0, 14.82], [4.85, 5.01, 14.82], [3.58, 0.5, 16.32], [0.81, 8.51, 16.32], [1.99, 3.72, 16.59], [4.76, 5.29, 16.59], [1.45, 2.17, 17.13], [4.22, 6.84, 17.13], [1.99, 0.54, 17.17], [4.76, 8.47, 17.17], [3.56, 4.16, 17.21], [0.8, 4.86, 17.21], [2.35, 6.22, 18.69], [5.12, 2.79, 18.69], [2.35, 8.78, 18.69], [5.12, 0.23, 18.69], [3.78, 5.02, 20.73], [1.08, 4.17, 20.19], [5.43, 8.52, 20.24], [2.66, 0.56, 20.21], [0.45, 6.87, 20.23], [3.21, 2.22, 20.2], [0.02, 5.36, 20.87], [2.58, 3.64, 20.89], [3.85, 8.6, 21.12], [1.09, 0.53, 21.08], [5.45, 5.15, 22.66], [2.52, 3.97, 22.65], [3.69, 8.39, 22.91], [0.89, 0.79, 22.88], [3.12, 6.74, 23.27], [0.29, 2.37, 23.13], [3.68, 5.29, 22.63], [0.93, 3.88, 23.48], [5.32, 8.56, 23.44], [2.4, 0.3, 23.58], [1.32, 7.37, 24.87], [1.16, 4.6, 25.04], [1.14, 4.39, 38.2], [2.52, 5.89, 37.37], [1.14, 5.89, 35.67], [2.52, 7.39, 34.83], [1.14, 4.39, 33.13], [2.52, 5.89, 32.29], [1.14, 5.85, 30.58], [2.52, 7.38, 29.75], [1.14, 7.39, 28.07], [2.53, 5.9, 27.28], [1.14, 1.39, 38.2], [2.52, 2.89, 37.37], [1.14, 2.89, 35.67], [2.52, 4.39, 34.83], [1.14, 1.38, 33.13], [2.52, 2.89, 32.29], [1.14, 2.91, 30.57], [2.56, 4.38, 29.81], [1.15, 4.38, 26.91], [2.53, 2.9, 27.29], [1.14, 7.39, 38.2], [2.52, 8.9, 37.37], [1.14, 8.89, 35.67], [2.52, 1.38, 34.83], [1.14, 7.39, 33.13], [2.52, 8.89, 32.29], [1.14, 8.89, 30.58], [2.52, 1.39, 29.71], [1.14, 1.37, 27.97], [2.51, 8.86, 27.33], [3.91, 4.39, 38.2], [5.29, 5.89, 37.37], [3.91, 5.89, 35.67], [5.29, 7.39, 34.83], [3.91, 4.39, 33.13], [5.29, 5.89, 32.29], [3.91, 5.87, 30.59], [5.29, 7.38, 29.75], [3.91, 7.39, 27.99], [5.3, 5.89, 27.29], [3.91, 1.39, 38.2], [5.29, 2.89, 37.37], [3.91, 2.89, 35.67], [5.29, 4.39, 34.83], [3.91, 1.38, 33.13], [5.29, 2.89, 32.29], [3.91, 2.9, 30.58], [5.25, 4.38, 29.81], [3.91, 4.39, 28.06], [5.3, 2.9, 27.29], [3.91, 7.39, 38.2], [5.29, 8.9, 37.37], [3.91, 8.89, 35.67], [5.29, 1.38, 34.83], [3.91, 7.39, 33.13], [5.29, 8.89, 32.29], [3.91, 8.89, 30.57], [5.3, 1.39, 29.72], [3.91, 1.37, 27.96], [5.31, 8.86, 27.34]], "relaxed_positions_A": [[4.38, 6.59, 6.89], [3.36, 8.81, 6.6], [0.37, 4.99, 7.73], [3.28, 4.5, 7.56], [2.05, 8.6, 7.86], [4.4, 0.75, 7.7], [2.35, 6.95, 8.21], [5.16, 2.24, 7.57], [1.94, 5.26, 8.35], [4.73, 3.77, 8.18], [0.23, 8.62, 8.32], [2.95, 0.81, 8.78], [1.82, 4.8, 10.06], [4.58, 3.91, 10.02], [0.21, 8.2, 10.2], [2.98, 0.79, 10.51], [5.22, 6.61, 10.68], [2.55, 2.28, 11.22], [0.23, 4.98, 10.87], [3.04, 3.9, 10.95], [1.74, 8.63, 10.92], [4.57, 0.25, 10.95], [0.55, 1.71, 12.44], [3.32, 7.3, 12.44], [0.55, 4.28, 12.44], [3.32, 4.73, 12.44], [2.1, 0.35, 13.93], [4.87, 8.66, 13.93], [3.67, 3.97, 13.96], [0.91, 5.04, 13.96], [4.22, 2.34, 14.01], [1.45, 6.68, 14.01], [3.67, 0.78, 14.55], [0.91, 8.23, 14.55], [2.08, 4.0, 14.82], [4.85, 5.01, 14.82], [3.58, 0.5, 16.32], [0.81, 8.51, 16.32], [1.99, 3.72, 16.59], [4.76, 5.29, 16.59], [1.45, 2.17, 17.13], [4.22, 6.84, 17.13], [1.99, 0.54, 17.17], [4.76, 8.47, 17.17], [3.56, 4.16, 17.21], [0.8, 4.86, 17.21], [2.35, 6.22, 18.69], [5.12, 2.79, 18.69], [2.35, 8.78, 18.69], [5.12, 0.23, 18.69], [3.79, 5.0, 20.68], [1.1, 4.19, 20.15], [5.42, 8.51, 20.25], [2.65, 0.56, 20.22], [0.43, 6.86, 20.18], [3.19, 2.22, 20.15], [0.02, 5.35, 20.86], [2.58, 3.63, 20.88], [3.84, 8.59, 21.1], [1.08, 0.53, 21.06], [5.44, 5.13, 22.63], [2.52, 3.97, 22.63], [3.69, 8.38, 22.92], [0.89, 0.8, 22.88], [3.11, 6.74, 23.24], [0.3, 2.38, 23.07], [3.67, 5.28, 22.64], [0.93, 3.88, 23.5], [5.33, 8.54, 23.4], [2.41, 0.32, 23.54], [1.31, 7.35, 24.9], [1.16, 4.63, 25.03], [1.14, 4.4, 38.16], [2.52, 5.9, 37.33], [1.14, 5.9, 35.63], [2.52, 7.4, 34.79], [1.14, 4.4, 33.09], [2.53, 5.9, 32.25], [1.14, 5.86, 30.54], [2.52, 7.39, 29.72], [1.14, 7.39, 28.06], [2.53, 5.92, 27.26], [1.14, 1.4, 38.16], [2.52, 2.9, 37.33], [1.14, 2.9, 35.63], [2.52, 4.4, 34.79], [1.14, 1.4, 33.09], [2.53, 2.9, 32.25], [1.14, 2.93, 30.53], [2.59, 4.4, 29.78], [1.15, 4.38, 26.94], [2.54, 2.91, 27.27], [1.14, 7.41, 38.16], [2.52, 8.91, 37.33], [1.14, 8.91, 35.63], [2.52, 1.4, 34.79], [1.14, 7.4, 33.09], [2.53, 8.91, 32.25], [1.14, 8.91, 30.54], [2.52, 1.41, 29.68], [1.14, 1.37, 27.95], [2.5, 8.87, 27.29], [3.91, 4.4, 38.16], [5.29, 5.9, 37.33], [3.91, 5.9, 35.63], [5.29, 7.4, 34.79], [3.91, 4.4, 33.09], [5.29, 5.9, 32.25], [3.91, 5.88, 30.57], [5.29, 7.39, 29.73], [3.91, 7.4, 27.98], [5.29, 5.92, 27.28], [3.91, 1.4, 38.16], [5.29, 2.9, 37.33], [3.91, 2.9, 35.63], [5.29, 4.4, 34.79], [3.91, 1.4, 33.09], [5.29, 2.9, 32.25], [3.91, 2.91, 30.56], [5.23, 4.4, 29.78], [3.91, 4.4, 28.06], [5.29, 2.91, 27.27], [3.91, 7.41, 38.16], [5.29, 8.91, 37.33], [3.91, 8.91, 35.63], [5.29, 1.4, 34.79], [3.91, 7.4, 33.09], [5.29, 8.91, 32.25], [3.91, 8.91, 30.54], [5.3, 1.41, 29.68], [3.91, 1.39, 27.95], [5.32, 8.87, 27.3]], "largest_force_eV_per_A": 0.033}, "notes_on_the_results": {"warnings": ["SrAl₄O₇'s bare levels, and so the dipole, are those of its partly filled plane, and may be far from a real surface's. So may the line-up, where the crystals hardly bond.", "The Fermi level has reached r²SCAN's own conduction band, whose carriers hold it back, so the barriers are less sure. The edges are read just behind the relaxed atoms."]}, "run_times": ["structure search with the learned potential PET-MAD and D3 (132 atoms): 429 s on 16 vCPUs (AMD EPYC).", "r²SCAN+rVV10 potentials and edges of a bulk crystal in our DFT code (24 atoms): 6 s on 16 vCPUs (AMD EPYC).", "HSE06 band edges of a bulk crystal in our DFT code (24 atoms): 15 s on 16 vCPUs (AMD EPYC).", "r²SCAN+rVV10 relaxation of a slab in our DFT code, 3 runs (60 to 132 atoms): 59 to 292 s each on 16 vCPUs (AMD EPYC).", "r²SCAN+rVV10 single point of a slab in our DFT code, 3 runs (60 to 132 atoms): 44 to 235 s each on 16 vCPUs (AMD EPYC)."]}